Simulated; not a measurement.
{"material": "amorphous Si₉₄Sc₆ oxide", "family": "silicate, aluminate and oxynitride glasses", "design": {"Al": 0, "Mg": 0, "Sr": 0, "La": 0, "Y": 0, "Sc": 6, "Ta": 0, "Ti": 0, "nitrogen": 0}, "nominal_atomic_percent": {"Si": 31.65, "Sc": 2.02, "O": 66.33}, "method": "One small cell of this glass, which a learned potential quenched from the melt. r²SCAN in the DFT code relaxed the atoms without spin, in a cell whose volume the potential had set, and HSE06 was run on the result. A gap lies between a cell's highest filled and lowest empty levels at Γ, so tail and defect states count. The formation energy is from the elements' crystals and O₂ and N₂ molecules, with no correction. The quench is many orders of magnitude faster than any real melt's, and the glass has no hydrogen or pores, so a deposited film may be denser or lighter. This composition may crystallise or unmix when it is really melted.", "check_against_measurements": "None of these values has been checked against measurements.", "atoms_in_the_cell": {"O": 53, "Sc": 2, "Si": 25}, "shows_crystalline_order": false, "formation_energy_ev_per_atom": -2.937, "r2scan_gap_ev": 4.604, "hse06_gap_ev": 5.711, "relaxation": {"converged": true, "steps": 9, "energy_change_ev": -0.123, "largest_force_left_ev_per_angstrom": 0.039}, "structure_from_the_learned_potential": {"cubic_cell_side_angstrom": 10.667, "positions_angstrom": {"O": [[10.212, 10.639, 3.12], [4.61, 9.679, 0.194], [4.021, 5.302, 2.472], [8.414, 7.464, 2.94], [5.231, 1.385, 1.046], [4.22, 7.746, 3.197], [9.872, 2.419, 9.574], [2.763, 2.998, 5.735], [1.858, 2.905, 10.083], [7.538, 4.914, 9.042], [7.949, 5.681, 6.371], [4.25, 9.512, 5.122], [5.367, 3.338, 6.839], [1.364, 5.194, 2.856], [5.002, 1.928, 9.046], [2.422, 5.274, 0.379], [3.773, 10.255, 2.666], [7.085, 1.507, 7.199], [8.449, 3.699, 0.579], [1.976, 8.657, 4.111], [0.579, 4.176, 5.26], [2.764, 3.143, 1.843], [0.556, 1.44, 5.084], [10.509, 9.433, 5.342], [5.267, 7.434, 9.811], [0.065, 6.771, 4.575], [4.696, 0.705, 6.829], [0.622, 1.754, 1.551], [9.575, 0.893, 7.496], [3.269, 7.204, 8.102], [7.922, 7.341, 8.381], [0.237, 9.888, 0.679], [6.355, 8.269, 1.444], [7.305, 5.993, 0.845], [4.263, 5.826, 5.076], [5.211, 8.802, 7.484], [6.313, 6.218, 3.325], [2.789, 0.77, 0.568], [0.827, 0.449, 9.112], [9.54, 9.243, 9.2], [7.027, 9.372, 9.78], [5.875, 3.806, 0.117], [8.965, 1.029, 1.05], [7.853, 9.657, 7.217], [0.788, 2.639, 7.436], [3.018, 4.675, 8.38], [1.233, 7.697, 6.623], [9.403, 4.838, 3.599], [7.298, 1.728, 10.014], [2.761, 9.691, 7.312], [1.338, 8.545, 9.231], [8.651, 0.569, 5.179], [5.659, 6.148, 7.618]], "Sc": [[3.867, 4.459, 6.496], [8.322, 6.173, 4.479]], "Si": [[7.151, 7.029, 2.084], [8.084, 8.907, 8.634], [5.849, 8.695, 10.646], [2.431, 4.349, 9.748], [4.668, 6.254, 3.608], [0.314, 9.699, 9.73], [7.3, 5.955, 7.8], [7.279, 4.657, 10.632], [5.542, 1.903, 7.479], [2.621, 4.752, 1.955], [10.346, 0.434, 1.607], [8.694, 2.213, 10.648], [2.11, 8.298, 7.837], [4.852, 7.405, 8.25], [0.799, 8.148, 5.124], [3.526, 9.07, 3.762], [2.003, 2.117, 0.858], [10.652, 1.639, 8.393], [0.234, 5.173, 4.035], [8.227, 0.497, 6.75], [5.808, 2.204, 10.419], [10.178, 0.235, 4.697], [4.136, 0.17, 1.187], [4.248, 9.862, 6.686], [1.194, 2.765, 5.843]]}}, "structure_relaxed_by_dft": {"cubic_cell_side_angstrom": 10.667, "positions_angstrom": {"O": [[10.174, 0.003, 3.097], [4.589, 9.637, 0.26], [4.043, 5.32, 2.374], [8.435, 7.368, 2.942], [5.263, 1.361, 1.036], [4.232, 7.729, 3.192], [9.876, 2.453, 9.546], [2.791, 2.846, 5.718], [1.986, 2.827, 10.088], [7.486, 4.935, 9.028], [7.925, 5.708, 6.378], [4.368, 9.411, 5.186], [5.328, 3.383, 6.889], [1.392, 5.199, 2.838], [4.994, 1.893, 9.039], [2.426, 5.225, 0.33], [3.886, 10.275, 2.762], [7.061, 1.555, 7.158], [8.425, 3.714, 0.556], [2.052, 8.714, 4.179], [0.722, 4.211, 5.262], [2.771, 3.137, 1.87], [0.496, 1.462, 5.064], [10.519, 9.442, 5.304], [5.275, 7.416, 9.856], [0.155, 6.792, 4.554], [4.668, 0.738, 6.779], [0.599, 1.789, 1.507], [9.553, 0.913, 7.466], [3.258, 7.24, 8.149], [7.897, 7.379, 8.406], [0.231, 9.915, 0.677], [6.4, 8.278, 1.48], [7.254, 5.977, 0.837], [4.204, 5.728, 4.998], [5.189, 8.871, 7.612], [6.305, 6.188, 3.321], [2.79, 0.715, 0.699], [0.8, 0.456, 9.08], [9.5, 9.305, 9.222], [6.994, 9.405, 9.811], [5.847, 3.777, 0.086], [8.946, 1.05, 1.016], [7.81, 9.704, 7.243], [0.789, 2.642, 7.412], [2.903, 4.64, 8.292], [1.229, 7.719, 6.638], [9.467, 4.807, 3.668], [7.311, 1.751, 9.962], [2.752, 9.703, 7.292], [1.308, 8.569, 9.233], [8.611, 0.54, 5.162], [5.645, 6.218, 7.6]], "Sc": [[3.795, 4.392, 6.42], [8.284, 6.086, 4.466]], "Si": [[7.16, 6.997, 2.088], [8.043, 8.951, 8.656], [5.852, 8.679, 0.021], [2.478, 4.285, 9.712], [4.66, 6.219, 3.572], [0.291, 9.724, 9.73], [7.281, 5.999, 7.803], [7.239, 4.651, 10.61], [5.515, 1.924, 7.466], [2.633, 4.748, 1.925], [10.327, 0.464, 1.59], [8.696, 2.239, 10.621], [2.101, 8.326, 7.848], [4.846, 7.435, 8.296], [0.842, 8.174, 5.127], [3.606, 9.062, 3.819], [2.029, 2.091, 0.896], [10.631, 1.649, 8.365], [0.299, 5.2, 4.053], [8.193, 0.523, 6.733], [5.817, 2.174, 10.398], [10.144, 0.242, 4.685], [4.185, 0.151, 1.26], [4.262, 9.878, 6.722], [1.21, 2.741, 5.821]]}}, "run_times": ["a learned potential's quench at 7 K/ps in LAMMPS, 4 melts to a run, 4 runs (401 atoms): 4,031 to 5,306 s each on 4 vCPUs (AMD EPYC).", "a learned potential's quench of 6 small cells in LAMMPS (80 atoms): 195 s on 4 vCPUs (Intel Xeon).", "r²SCAN relaxation, 6 runs (80 atoms): 28 to 88 s each on 16 vCPUs (AMD EPYC, Intel Xeon).", "r²SCAN single point, 6 runs (80 atoms): 7 to 12 s each on 16 vCPUs (AMD EPYC).", "HSE06 single point, 6 runs (80 atoms): 12 to 21 s each on 16 vCPUs (AMD EPYC)."]}